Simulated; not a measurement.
{"formula": "Ti8Pd3Ag", "space_group": "P4/mmm", "property": "orbital make-up of the electronic states", "method": {"name": "r²SCAN, with Löwdin's projections of the states", "program": "our DFT code", "known_error": "In our tests on 61 crystals, our DFT code and VASP agreed within 0.05 eV on a centre and 1 point on a share nine times in ten, but another choice of orbitals often changes a share by 10 to 60% of itself, and typically moves a centre by 0.1 eV, or by 0.3 for an early metal's d and 0.7 for a metal's p."}, "notes": ["Our DFT code projects the states on free atoms' orbitals, made orthogonal by Löwdin's method, and our own script averages over energy, so counts and shares are approximate.", "A shell's centre is the mean energy of the middle 80% of its filled states, over all its element's atoms, and its marks are the means around their 10% and 90% points. Its count includes its share of the bonds, so a formally empty shell has one too.", "Energies are from the Fermi level, and states are counted down to −12 eV, or −17 for Ti 3d. A shell may have gaps between its marks, so its centre is a mean and needn't be a level. Weight in a distant band can pull a mark far out, and the centre too.", "Densities of states are of both spins, and are converged to about 5%, except beside narrow peaks and in dips. Those at the Fermi level are averaged over about 0.1 eV, so beside a steep edge they take in its tail.", "The rest of the states lies in shells that aren't named, such as most elements' outer s, or in no orbital, as between the atoms. Most metals' empty p shells aren't projected on, so their neighbours' counts and shares take in part of that weight."], "values": {"filled_shells": {"Ti 3d": {"electrons_per_atom": 2.9, "centre_eV": -1.48, "lower_mark_eV": -4.2, "upper_mark_eV": -0.4}, "Pd 4d": {"electrons_per_atom": 9.2, "centre_eV": -4.1, "lower_mark_eV": -5.0, "upper_mark_eV": -2.5}, "Ag 4d": {"electrons_per_atom": 9.7, "centre_eV": -5.38, "lower_mark_eV": -6.0, "upper_mark_eV": -4.4}}, "states_at_the_fermi_level_per_eV_per_atom": 0.61, "mean_states_per_eV_per_atom_in_ranges_from_the_fermi_level": {"−1.5 to 0 eV": 1.08, "−0.3 to 0 eV": 0.6, "0 to 0.3 eV": 0.62, "0 to 1.5 eV": 1.43}, "shares_at_the_fermi_level_percent": {"Ti 3d": 70, "Pd 4d": 9, "Ag 4d": 1, "the rest": 20}, "states_at_the_fermi_level_per_eV_per_atom_of_its_element": {"Ti 3d": 0.63, "Pd 4d": 0.22, "Ag 4d": 0.053}}, "structure": {"cell": {"a": 3.072, "c": 20.675}, "sites": [["Ti", "2g", 0, 0, 0.1637], ["Ti", "2g", 0, 0, 0.3238], ["Ti", "2h", 0.5, 0.5, 0.08], ["Ti", "2h", 0.5, 0.5, 0.4087], ["Pd", "1a", 0, 0, 0], ["Pd", "2h", 0.5, 0.5, 0.2439], ["Ag", "1b", 0, 0, 0.5]], "relaxed_in": "r²SCAN", "starting_structure": "a guess, made by putting other elements into another crystal's structure, and relaxing or resizing it with learned potentials"}, "ground_state": {"method": "r²SCAN", "program": "our DFT code", "energy_above_hull_meV_per_atom": 7, "magnetic_order": "none"}, "notes_on_the_results": {"notes": ["Within 1.5 eV of the Fermi level the density of states, per eV and atom and averaged over about 0.1 eV, is highest (2.35) at +0.80 eV. Within 1.5 eV of the Fermi level it is lowest (0.59) at −0.15 eV."]}, "run_times": {"this_property": ["Our DFT code, r²SCAN single point with density of states (12 atoms, 432 k-points, 1,764-point k-mesh for the density of states): 36 s on 16 vCPUs (Intel Xeon)."]}}